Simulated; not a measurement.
{"formula": "BTe", "space_group": "R-3m", "property": "infrared spectrum", "method": {"name": "r²SCAN+rVV10, from the harmonic vibrations at Γ and the Born charges, with the response to a field in r²SCAN", "program": "dft", "known_error": "In our tests of r²SCAN on 200 measured infrared and Raman lines of 41 crystals, half of the frequencies were within 1.6% and nine in ten within 7%, soft ones worst, but no intensity was compared with a measurement."}, "notes": ["By symmetry, the optical modes are 2A1g + 2Eg, seen in Raman spectra alone; and A2u + Eu, seen in infrared spectra alone.", "Only a few kinds of bond are examined in naming a mode's motion, so it may also stretch others.", "The lines are at their harmonic, transverse frequencies. Stability away from Γ wasn't calculated. Intensities are areas, averaged over directions and for a mole of the formula as it's written. A relative one has the largest as 100, and is null where symmetry forbids the line. Brackets give the direction of the field that is absorbed. Only the main shares of the kinetic energy are given.", "The values leave out spin–orbit coupling.", "The remaining notes are on the crystal's structure and ground state.", "The gap in r²SCAN+rVV10 is typically 20 to 30% too narrow, by our tests.", "With spin–orbit coupling a gap in r²SCAN+rVV10 is usually too narrow, so it needn't be nearer the real one than the gap without."], "values": {"infrared_active_lines": 2, "strongest_line_cm-1": 487, "its_intensity_km_per_mol": 64.8, "total_intensity_km_per_mol": 65.1, "highest_polar_longitudinal_frequency_cm-1": 521, "lines": [{"frequency_cm-1": 96, "symmetry": "Eg", "relative_intensity": null, "raman_active": true, "kinetic_energy": "Te 96%"}, {"frequency_cm-1": 151, "symmetry": "A1g", "relative_intensity": null, "raman_active": true, "kinetic_energy": "Te 100%"}, {"frequency_cm-1": 487, "symmetry": "Eu (⊥ c)", "relative_intensity": 100, "raman_active": false, "kinetic_energy": "B 92%", "motion": "shifts B₂ groups"}, {"frequency_cm-1": 521, "symmetry": "A2u (∥ c)", "relative_intensity": 0, "raman_active": false, "kinetic_energy": "B 92%", "motion": "shifts B₂ groups"}, {"frequency_cm-1": 528, "symmetry": "Eg", "relative_intensity": null, "raman_active": true, "kinetic_energy": "B 96%", "motion": "turns B₂ groups"}, {"frequency_cm-1": 1000, "symmetry": "A1g", "relative_intensity": null, "raman_active": true, "kinetic_energy": "B 100%", "motion": "stretches B–B"}]}, "structure": {"cell": {"a": 3.572, "c": 22.511}, "sites": [["B", "6c", 0, 0, 0.0372], ["Te", "6c", 0, 0, 0.2507]], "relaxed_in": "r²SCAN+rVV10", "starting_structure": "a guess, made by putting other elements into a known structure and scaling its cell"}, "ground_state": {"method": "r²SCAN+rVV10", "program": "dft", "energy_above_hull_meV_per_atom": 130, "magnetic_order": "none"}, "notes_on_the_results": {"notes": ["The Born charges, as means over directions and each element's atoms, are 0.37 for B and −0.37 for Te. A line's dipole needn't follow from the mean Born charges, since their principal values run from −0.06 to 0.58 for B and from −0.58 to 0.06 for Te."]}, "run_times": {"this_property": ["r²SCAN+rVV10 finite-difference Γ-point phonons with their ground state (4 atoms, 242 k-points): 12 s on 16 vCPUs (Intel Xeon).", "r²SCAN DFPT permittivity and Born charges with their ground state (4 atoms, 242 k-points, 800-point k-mesh for the density and further k-points of its own for the field's response): 57 s on 4 vCPUs (AMD EPYC).", "Together these used 7.0 vCPU-minutes."]}}